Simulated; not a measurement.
{"material": "P6₃/mcm Ta₅N₆(0001) on P-3m1 La₂O₃(0001)", "family": "metals on semiconductors and insulators", "design": {"substrate": "La2O3", "film": "Ta5N6", "fit": 1}, "method": "One abrupt interface between two stoichiometric slabs in vacuum, at 0 K, with the film strained to the substrate. Indices are on the axes of each space group's standard setting. Each crystal was relaxed beforehand in r²SCAN+rVV10 in VASP. The learned potential PET-MAD ranked its faces and endings, and with D3 chose the arrangement, and but for magnetic metals and some other magnets set the film's thinning and inner displacements and each slab's far face, which DFT holds as they are. r²SCAN+rVV10 in our DFT code (PAW, 480 eV, dipole correction) relaxed up to 6 Å on each side of the interface, and the same atoms of each slab alone, for up to three pairs of endings. The values are those of the pair with the highest work of separation less the cost of its two cuts, which is the potential's less what the bare slabs gain in DFT. Band edges are those of the unstrained bulk crystals in HSE06, plus any spin–orbit shift from r²SCAN in VASP, lined up by the atoms' potentials in each slab's middle, and followed to the interface along any field there.", "check_against_measurements": {"summary": "The barriers were compared with published measurements on 249 pairs, whatever face was measured and with a pair's two barriers related by its measured gap, and were 0.45 eV off for electrons and 0.53 for holes (root mean square), with the largest misses on wide gaps. Their differences between two substrates under one metal beat predicting none, though for electrons only narrowly without the gaps of over 5 eV, but those between two metals on one substrate didn't: they were 0.44 eV off against 0.38, though 70% of those measured at 0.2 eV or more had the right sign. The works were compared with those of 62 pairs, mostly from liquid drops on ceramics or glass and then raised by 28% (the median by which the solid metals' calculated surface energies exceed their liquids' measured surface tensions), and were 0.76 J/m² too high on average, most of all on nitrides, SiC and diamond, and their differences were worse than predicting none (1.04 against 0.54 J/m²). The dipole is unchecked. Where two metals' barriers were calculated to differ by 0.65 eV or more, the measured difference was typically a third of that, so a ranking of metals is the calculation's, and may not hold in real contacts. The 25 electron barriers that were calculated at 0.6 eV or less, with 1.5 eV or more for holes, were 0.5 eV too low on average. About a fifth of the library was added after this comparison: most of its magnets, ordered alloys and semimetals, every crystal of over 24 atoms, and those with Pr, Nd or a noble gas. Eleven electron barriers with those metals, seven of them Cr's, were then 0.77 eV off, or 0.43 without Cr on BN, which was 2.2 eV too low. Three more were stopped unfinished.", "properties": {"electron barrier": {"bar": "missed, with an error in a change of substrate of 0.63 eV, against a bar of 0.40 and 1.31 for predicting no change", "least_change_taken_as_resolved": "0.65 eV"}, "hole barrier": {"bar": "missed, with an error in a change of substrate of 0.80 eV, against a bar of 0.40 and 1.71 for predicting no change", "least_change_taken_as_resolved": "0.8 eV"}}, "failed": {"a barrier's change between two metals on one substrate": "an error of 0.44 eV, against a bar of 0.40 and 0.38 for predicting no change", "work of separation": "an error in a change of 1.04 J/m², against a bar of 0.45 and 0.54 for predicting no change"}}, "known_limit": "Against measurements of liquid metals on crystals with a gap, this method's works of separation did worse than predicting no change. They are those of ideal, clean faces, and can be many times the measured ones, above all on diamond, SiC and nitrides.", "warnings": ["Nothing tests how far the two crystals would react in time, or whether this interface could be grown. Other faces, endings or oxygen contents can give very different values."], "caution": "Some of these results are doubtful; see the notes after them.", "substrate": {"formula": "La2O3", "space_group": "P-3m1", "lattice_lengths_A": [3.924, 3.924, 6.077], "face": "(0001)", "cells_in_the_ending": 1, "outer_planes_before_relaxing": "O, La at 0.7 Å, O at 2.1 Å", "on_the_relaxed_bare_face": "each element's outermost atom lies at a depth of 0.0 Å for O and 0.6 Å for La", "hse06_gap_eV": 5.27, "r2scan_rvv10_gap_without_spin_orbit_coupling_eV": 4.18, "spin_orbit_coupling_included": true, "bare_ionisation_energy_eV": 6.37, "bare_electron_affinity_eV": 1.09}, "film": {"formula": "Ta5N6", "space_group": "P6_3/mcm", "lattice_lengths_A": [5.175, 5.175, 10.404], "face": "(0001)", "cells_in_the_ending": 1, "outer_planes_before_relaxing": "Ta, N₃ at 1.3 Å, Ta₃ at 2.6 Å (the cut goes through a plane of Ta₂, and leaves it partly filled, with Ta)", "on_the_relaxed_bare_face": "each element's outermost atom lies at a depth of 0.0 Å for Ta and 0.9 Å for N", "note": "The lattice lengths are the unstrained crystal's, and the bare levels the strained film's.", "bare_work_function_eV": 3.97}, "fit": "4 cells of Ta₅N₆(0001) on 7 of La₂O₃(0001), with [1-210] along [5-4-10], in 93.3 Å² and 237 atoms; the film is strained by +0.3% and +0.3% in the plane and −0.2% along its normal", "values": {"electron_barrier_eV": 1.07, "hole_barrier_eV": 4.21, "work_of_separation_J_per_m2": 1.54, "shortest_distance_across_A": 1.93, "interface_dipole_eV": 1.81}, "standard_errors": {}, "definitions": {"electron_barrier_eV": "The substrate's conduction edge less the Fermi level.", "hole_barrier_eV": "The Fermi level less the substrate's valence edge.", "work_of_separation_J_per_m2": "The energy to part the interface into two relaxed slabs, with the film still strained.", "shortest_distance_across_A": "The shortest distance between an atom of the substrate and one of the film.", "interface_dipole_eV": "How far joining raises the film's levels against the substrate's, from where a common vacuum level puts them."}, "search": ["the learned potential PET-MAD, with D3's dispersion, relaxed 32 placings, and has a work of separation of 2.17 J/m² for this one", "La₂O₃ ends, before relaxing and in one cell of its face, in O, La at 0.7 Å, O at 2.1 Å", "Ta₅N₆ ends, before relaxing and in one cell of its face, in Ta, N₃ at 1.3 Å, Ta₃ at 2.6 Å (the cut goes through a plane of Ta₂, and leaves it partly filled, with Ta)"], "other_endings": [], "bonding": "shortest distance across 1.93 Å (Ta–O, the film's atom first); contacts within 1.17 times their covalent radii and 0.7 Å of both atoms' shortest: Ta–O 6.4 per nm² at 1.93–2.39 Å, N–La 4.3 per nm² at 2.49–3.24 Å", "structure": {"cell_A": [[-1.962, 10.195, 0.0], [-7.848, -6.797, 0.0], [0.0, 0.0, 48.0]], "symbols": "O La O La O O La O La O O La O La O O La O La O O La O La O O La O La O O La O La O O La O La O O La O La O O La O La O O La O La O O La O La O O La O La O O La O La O O La O La O O La O La O O La O La O O La O La O O La O La O O La O La O O La O La O Ta N N N Ta Ta Ta N N N Ta Ta N N N Ta Ta Ta N N N Ta Ta N N N Ta Ta Ta N N N Ta Ta N N N Ta Ta Ta N N N Ta Ta N N N Ta Ta Ta N N N Ta Ta N N N Ta Ta Ta N N N Ta Ta N N N Ta Ta Ta N N N Ta Ta N N N Ta Ta Ta N N N Ta Ta N N N Ta Ta Ta N N N Ta Ta N N N Ta Ta Ta N N N Ta Ta N N N Ta Ta Ta N N N Ta Ta N N N Ta Ta Ta N N N Ta", "substrate_atoms": 105, "positions_from_the_learned_potential_A": [[-5.89, -1.14, 7.33], [-3.93, -2.27, 7.96], [-5.88, -3.39, 9.49], [-5.89, -1.13, 10.99], [-3.92, -2.26, 11.66], [-5.89, -1.13, 13.42], [-3.92, -2.27, 14.08], [-5.89, -3.4, 15.57], [-5.89, -1.13, 17.06], [-3.92, -2.27, 17.72], [-5.87, -1.06, 19.57], [-3.96, -2.23, 20.17], [-6.42, -2.68, 22.02], [-6.08, -0.74, 23.34], [-4.36, -2.72, 23.87], [-7.85, 2.26, 7.33], [-5.89, 1.13, 7.96], [-7.85, 0.01, 9.49], [-7.85, 2.26, 10.99], [-5.88, 1.13, 11.66], [-7.85, 2.27, 13.42], [-5.89, 1.13, 14.08], [-7.85, 0.0, 15.57], [-7.85, 2.27, 17.06], [-5.89, 1.13, 17.72], [-7.86, 2.28, 19.55], [-5.89, 1.22, 20.19], [-7.7, 0.36, 22.0], [-8.4, 2.18, 23.51], [-5.83, 1.89, 23.88], [-3.93, 2.26, 7.33], [-1.96, 1.13, 7.96], [-3.92, 0.01, 9.49], [-3.93, 2.26, 10.99], [-1.96, 1.13, 11.66], [-3.92, 2.27, 13.42], [-1.96, 1.13, 14.08], [-3.92, 0.0, 15.57], [-3.92, 2.27, 17.06], [-1.96, 1.13, 17.72], [-3.84, 2.22, 19.6], [-1.92, 1.1, 20.17], [-3.91, -0.03, 22.17], [-3.3, 2.06, 23.42], [-1.26, 0.78, 23.92], [-5.89, 5.66, 7.33], [-3.93, 4.53, 7.96], [-5.88, 3.4, 9.49], [-5.89, 5.66, 10.99], [-3.92, 4.53, 11.66], [-5.89, 5.66, 13.42], [-3.92, 4.53, 14.08], [-5.89, 3.4, 15.57], [-5.89, 5.66, 17.06], [-3.92, 4.53, 17.72], [-5.98, 5.74, 19.53], [-4.08, 4.51, 20.06], [-5.76, 3.57, 21.41], [-5.71, 5.04, 23.3], [-3.59, 4.29, 23.62], [-7.85, -4.53, 7.33], [-7.85, 4.53, 7.96], [-7.85, -6.79, 9.49], [-7.85, -4.53, 10.99], [-7.85, 4.53, 11.66], [-7.85, -4.53, 13.42], [-7.85, 4.53, 14.08], [0.0, 0.0, 15.57], [-7.85, -4.53, 17.06], [-7.85, 4.53, 17.72], [-7.81, -4.62, 19.59], [-7.79, 4.47, 20.22], [-2.26, 9.22, 22.0], [-7.52, -4.0, 23.6], [-8.01, 4.48, 22.99], [-1.96, 5.66, 7.33], [-7.85, -2.27, 7.96], [-1.96, 3.4, 9.49], [-1.96, 5.66, 10.99], [-7.85, -2.26, 11.66], [-1.96, 5.66, 13.42], [-7.85, -2.27, 14.08], [-1.96, 3.4, 15.57], [-1.96, 5.66, 17.06], [-7.85, -2.27, 17.72], [-1.94, 5.59, 19.9], [-7.75, -2.35, 20.09], [-1.6, 3.04, 22.03], [-2.0, 5.53, 22.49], [-8.25, -1.7, 24.13], [-1.96, -1.14, 7.33], [-1.96, 7.92, 7.96], [-3.92, 6.8, 9.49], [-1.96, -1.13, 10.99], [-1.96, 7.93, 11.66], [-1.96, -1.13, 13.42], [-1.96, 7.93, 14.08], [-3.92, 6.8, 15.57], [-1.96, -1.13, 17.06], [-1.96, 7.93, 17.72], [-2.02, -1.15, 19.56], [-1.96, 7.95, 20.09], [-4.24, 6.64, 21.87], [-2.13, -1.66, 23.35], [-2.2, 7.19, 24.13], [-4.72, -2.81, 40.67], [-7.39, -5.1, 39.76], [-6.3, -2.26, 39.77], [-6.35, 5.75, 39.76], [-1.15, 2.35, 38.42], [-4.99, 6.82, 38.41], [-6.06, -3.99, 38.42], [-6.35, 5.72, 37.1], [-7.37, -5.08, 37.1], [-6.34, -2.26, 37.1], [-7.66, -3.37, 35.85], [-4.72, -2.81, 35.84], [-8.02, -1.7, 34.56], [-1.09, 2.28, 34.56], [-6.04, -3.9, 34.56], [-7.29, -5.09, 33.23], [-6.39, 5.66, 33.23], [-6.37, -2.19, 33.23], [-1.09, 2.28, 31.89], [-6.04, -3.9, 31.89], [-8.02, -1.7, 31.89], [-4.72, -2.82, 30.62], [-7.66, -3.38, 30.59], [-7.37, -5.07, 29.34], [-6.33, -2.28, 29.35], [-6.35, 5.72, 29.35], [-1.16, 2.36, 28.04], [-4.97, 6.81, 28.05], [-6.05, -3.99, 28.01], [-6.33, 5.71, 26.66], [-7.41, -5.07, 26.63], [-6.29, -2.26, 26.66], [-4.64, -2.79, 25.79], [-1.78, 5.69, 40.67], [-4.44, 3.4, 39.76], [-3.36, 6.23, 39.77], [-1.45, 4.05, 39.76], [-6.06, 4.05, 38.42], [-7.93, -1.68, 38.41], [-3.12, 4.51, 38.42], [-1.45, 4.02, 37.1], [-4.42, 3.42, 37.1], [-3.39, 6.24, 37.1], [-4.72, 5.12, 35.85], [-1.78, 5.69, 35.84], [-5.08, 6.8, 34.56], [-5.99, 3.98, 34.56], [-3.09, 4.6, 34.56], [-4.35, 3.41, 33.23], [-1.49, 3.96, 33.23], [-3.42, 6.31, 33.23], [-5.99, 3.98, 31.89], [-3.09, 4.6, 31.89], [-5.08, 6.8, 31.89], [-1.78, 5.69, 30.62], [-4.73, 5.12, 30.59], [-4.43, 3.43, 29.36], [-3.39, 6.23, 29.37], [-1.44, 4.03, 29.36], [-6.06, 4.03, 28.02], [-7.94, -1.68, 28.02], [-3.1, 4.53, 28.0], [-1.46, 4.07, 26.68], [-4.45, 3.37, 26.68], [-3.35, 6.24, 26.7], [-1.69, 5.79, 25.69], [-5.7, 2.29, 40.67], [-8.37, -0.0, 39.76], [-7.28, 2.83, 39.77], [-5.37, 0.65, 39.76], [-2.13, 7.44, 38.42], [-4.01, 1.72, 38.41], [-7.04, 1.11, 38.42], [-5.37, 0.62, 37.1], [-8.35, 0.02, 37.1], [-7.32, 2.84, 37.1], [-8.64, 1.73, 35.85], [-5.7, 2.29, 35.84], [-9.01, 3.4, 34.56], [-2.07, 7.38, 34.56], [-7.02, 1.2, 34.56], [-8.27, 0.01, 33.23], [-5.41, 0.56, 33.23], [-7.35, 2.91, 33.23], [-2.07, 7.38, 31.89], [-7.02, 1.2, 31.89], [-9.0, 3.4, 31.89], [-5.71, 2.29, 30.63], [-8.64, 1.73, 30.6], [-8.35, 0.01, 29.37], [-7.33, 2.85, 29.36], [-5.38, 0.61, 29.39], [-2.13, 7.44, 28.04], [-4.03, 1.73, 28.07], [-7.04, 1.11, 28.08], [-5.38, 0.58, 26.73], [-8.33, 0.03, 26.72], [-7.34, 2.82, 26.67], [-5.73, 2.21, 25.8], [-0.79, 0.59, 40.67], [-3.46, -1.7, 39.76], [-2.38, 1.13, 39.77], [-2.43, 9.15, 39.76], [-5.08, -1.05, 38.42], [-8.91, 3.42, 38.41], [-2.14, -0.59, 38.42], [-2.43, 9.12, 37.1], [-3.44, -1.68, 37.1], [-2.41, 1.14, 37.1], [-3.74, 0.03, 35.85], [-0.8, 0.59, 35.84], [-4.1, 1.7, 34.56], [-5.01, -1.12, 34.56], [-2.11, -0.5, 34.56], [-3.36, -1.69, 33.23], [-2.47, 9.06, 33.23], [-2.44, 1.21, 33.23], [-5.01, -1.12, 31.89], [-2.11, -0.5, 31.89], [-4.1, 1.7, 31.89], [-0.8, 0.6, 30.63], [-3.74, 0.03, 30.61], [-3.44, -1.69, 29.39], [-2.41, 1.16, 29.39], [-2.41, 9.13, 29.37], [-5.07, -1.08, 28.06], [-8.93, 3.43, 28.02], [-2.13, -0.58, 28.09], [-2.45, 9.13, 26.7], [-3.4, -1.67, 26.73], [-2.46, 1.16, 26.74], [-0.91, 0.6, 25.82]], "relaxed_positions_A": [[-5.89, -1.14, 7.33], [-3.93, -2.27, 7.96], [-5.88, -3.39, 9.49], [-5.89, -1.13, 10.99], [-3.92, -2.26, 11.66], [-5.89, -1.13, 13.42], [-3.92, -2.27, 14.08], [-5.89, -3.4, 15.57], [-5.89, -1.13, 17.06], [-3.92, -2.27, 17.72], [-5.86, -1.05, 19.44], [-3.95, -2.27, 20.22], [-5.92, -2.78, 21.68], [-5.99, -1.02, 23.18], [-3.92, -2.52, 24.1], [-7.85, 2.26, 7.33], [-5.89, 1.13, 7.96], [-7.85, 0.01, 9.49], [-7.85, 2.26, 10.99], [-5.88, 1.13, 11.66], [-7.85, 2.27, 13.42], [-5.89, 1.13, 14.08], [-7.85, 0.0, 15.57], [-7.85, 2.27, 17.06], [-5.89, 1.13, 17.72], [-7.78, 2.36, 19.6], [-5.86, 1.15, 20.25], [-7.74, -0.01, 21.69], [-8.42, 2.34, 23.66], [-5.94, 1.63, 24.02], [-3.93, 2.26, 7.33], [-1.96, 1.13, 7.96], [-3.92, 0.01, 9.49], [-3.93, 2.26, 10.99], [-1.96, 1.13, 11.66], [-3.92, 2.27, 13.42], [-1.96, 1.13, 14.08], [-3.92, 0.0, 15.57], [-3.92, 2.27, 17.06], [-1.96, 1.13, 17.72], [-3.9, 2.2, 19.46], [-1.97, 1.14, 20.2], [-3.88, 0.1, 21.9], [-3.54, 2.35, 23.22], [-1.64, 1.26, 24.14], [-5.89, 5.66, 7.33], [-3.93, 4.53, 7.96], [-5.88, 3.4, 9.49], [-5.89, 5.66, 10.99], [-3.92, 4.53, 11.66], [-5.89, 5.66, 13.42], [-3.92, 4.53, 14.08], [-5.89, 3.4, 15.57], [-5.89, 5.66, 17.06], [-3.92, 4.53, 17.72], [-6.0, 5.66, 19.59], [-3.97, 4.49, 20.1], [-5.24, 3.52, 21.79], [-5.61, 5.33, 23.39], [-3.36, 4.6, 24.08], [-7.85, -4.53, 7.33], [-7.85, 4.53, 7.96], [-7.85, -6.79, 9.49], [-7.85, -4.53, 10.99], [-7.85, 4.53, 11.66], [-7.85, -4.53, 13.42], [-7.85, 4.53, 14.08], [0.0, 0.0, 15.57], [-7.85, -4.53, 17.06], [-7.85, 4.53, 17.72], [-7.79, -4.61, 19.62], [-7.84, 4.55, 20.49], [-2.11, 9.48, 21.91], [-7.86, -3.62, 24.91], [-7.69, 4.37, 22.99], [-1.96, 5.66, 7.33], [-7.85, -2.27, 7.96], [-1.96, 3.4, 9.49], [-1.96, 5.66, 10.99], [-7.85, -2.26, 11.66], [-1.96, 5.66, 13.42], [-7.85, -2.27, 14.08], [-1.96, 3.4, 15.57], [-1.96, 5.66, 17.06], [-7.85, -2.27, 17.72], [-1.93, 5.68, 19.62], [-7.73, -2.3, 20.15], [-2.11, 3.37, 21.6], [-1.98, 5.69, 22.5], [-8.3, -1.54, 24.2], [-1.96, -1.14, 7.33], [-1.96, 7.92, 7.96], [-3.92, 6.8, 9.49], [-1.96, -1.13, 10.99], [-1.96, 7.93, 11.66], [-1.96, -1.13, 13.42], [-1.96, 7.93, 14.08], [-3.92, 6.8, 15.57], [-1.96, -1.13, 17.06], [-1.96, 7.93, 17.72], [-1.97, -1.12, 19.51], [-1.9, 8.0, 20.1], [-4.13, 6.69, 21.79], [-2.07, -1.31, 23.21], [-2.3, 7.23, 24.24], [-4.94, -2.94, 40.77], [-7.61, -5.23, 39.86], [-6.52, -2.4, 39.86], [-6.57, 5.62, 39.86], [-1.37, 2.22, 38.51], [-5.21, 6.69, 38.51], [-6.28, -4.12, 38.51], [-6.57, 5.59, 37.19], [-7.58, -5.21, 37.19], [-6.56, -2.39, 37.19], [-7.88, -3.5, 35.95], [-4.94, -2.94, 35.93], [-8.24, -1.83, 34.66], [-1.31, 2.15, 34.66], [-6.26, -4.03, 34.66], [-7.51, -5.22, 33.32], [-6.61, 5.53, 33.32], [-6.59, -2.32, 33.32], [-1.31, 2.15, 31.98], [-6.26, -4.03, 31.98], [-8.24, -1.83, 31.98], [-4.93, -2.96, 30.71], [-7.9, -3.5, 30.72], [-7.58, -5.19, 29.47], [-6.57, -2.42, 29.49], [-6.56, 5.58, 29.46], [-1.38, 2.22, 28.14], [-5.2, 6.7, 28.16], [-6.27, -4.12, 28.11], [-6.53, 5.64, 26.72], [-7.61, -5.27, 26.76], [-6.52, -2.4, 26.83], [-4.81, -2.82, 25.84], [-1.99, 5.56, 40.77], [-4.66, 3.27, 39.86], [-3.58, 6.1, 39.86], [-1.67, 3.92, 39.86], [-6.28, 3.92, 38.51], [-8.15, -1.81, 38.51], [-3.34, 4.38, 38.51], [-1.66, 3.89, 37.19], [-4.64, 3.29, 37.19], [-3.61, 6.11, 37.19], [-4.94, 4.99, 35.95], [-2.0, 5.56, 35.93], [-5.3, 6.67, 34.66], [-6.21, 3.85, 34.66], [-3.31, 4.47, 34.66], [-4.56, 3.28, 33.32], [-1.71, 3.83, 33.32], [-3.64, 6.18, 33.32], [-6.21, 3.85, 31.98], [-3.31, 4.47, 31.98], [-5.3, 6.67, 31.98], [-1.99, 5.55, 30.69], [-4.95, 4.99, 30.72], [-4.65, 3.31, 29.46], [-3.62, 6.08, 29.49], [-1.65, 3.89, 29.45], [-6.27, 3.92, 28.1], [-8.17, -1.8, 28.1], [-3.31, 4.39, 28.09], [-1.66, 3.99, 26.72], [-4.64, 3.25, 26.79], [-3.6, 6.14, 26.84], [-2.06, 5.81, 25.68], [-5.92, 2.16, 40.77], [-8.59, -0.13, 39.86], [-7.5, 2.7, 39.86], [-5.59, 0.52, 39.86], [-2.35, 7.31, 38.51], [-4.23, 1.59, 38.51], [-7.26, 0.98, 38.51], [-5.59, 0.49, 37.19], [-8.57, -0.11, 37.19], [-7.54, 2.71, 37.19], [-8.86, 1.59, 35.95], [-5.92, 2.16, 35.93], [-9.22, 3.27, 34.66], [-2.29, 7.25, 34.66], [-7.24, 1.07, 34.66], [-8.49, -0.12, 33.32], [-5.63, 0.43, 33.32], [-7.57, 2.78, 33.32], [-2.29, 7.25, 31.98], [-7.24, 1.07, 31.98], [-9.22, 3.27, 31.98], [-5.92, 2.18, 30.69], [-8.86, 1.6, 30.75], [-8.57, -0.11, 29.5], [-7.54, 2.71, 29.47], [-5.59, 0.49, 29.53], [-2.36, 7.31, 28.17], [-4.23, 1.6, 28.2], [-7.28, 0.96, 28.17], [-5.57, 0.45, 26.91], [-8.61, -0.08, 26.84], [-7.52, 2.67, 26.75], [-5.88, 2.04, 25.91], [-1.01, 0.46, 40.77], [-3.68, -1.83, 39.86], [-2.6, 1.0, 39.86], [-2.65, 9.02, 39.86], [-5.29, -1.18, 38.51], [-9.13, 3.29, 38.51], [-2.36, -0.72, 38.51], [-2.65, 8.99, 37.19], [-3.66, -1.81, 37.19], [-2.63, 1.01, 37.19], [-3.96, -0.1, 35.95], [-1.02, 0.46, 35.93], [-4.32, 1.57, 34.66], [-5.23, -1.25, 34.66], [-2.33, -0.63, 34.66], [-3.58, -1.82, 33.32], [-2.69, 8.92, 33.32], [-2.66, 1.08, 33.32], [-5.23, -1.25, 31.98], [-2.33, -0.63, 31.98], [-4.32, 1.57, 31.98], [-1.01, 0.48, 30.7], [-3.96, -0.1, 30.77], [-3.67, -1.82, 29.54], [-2.63, 1.03, 29.53], [-2.61, 9.0, 29.52], [-5.32, -1.21, 28.2], [-9.13, 3.29, 28.14], [-2.35, -0.71, 28.24], [-2.67, 8.98, 26.92], [-3.65, -1.75, 26.95], [-2.66, 0.97, 26.92], [-1.13, 0.38, 25.87]], "largest_force_eV_per_A": 0.061}, "notes_on_the_results": {"warnings": ["The joined cell has rearranged, moving an atom of La in La₂O₃ by 2.0 Å, and another search could end elsewhere.", "The crystals have begun to react or mix, and the values include that. These atoms have lost at least half of their shortest bonds to their own crystal, and are bonded to the other: 1 La of La₂O₃ (from O to N)."]}, "run_times": ["structure search with the learned potential PET-MAD and D3 (237 atoms): 436 s on 16 vCPUs (Intel Xeon).", "r²SCAN+rVV10 potentials and edges of a bulk crystal in our DFT code (5 atoms): 6 s on 16 vCPUs (AMD EPYC).", "HSE06 band edges of a bulk crystal in our DFT code (5 atoms): 7 s on 16 vCPUs (AMD EPYC).", "r²SCAN+rVV10 relaxation of a slab in our DFT code, 3 runs (105 to 237 atoms): 71 to 3,779 s each on 16 vCPUs (AMD EPYC, Intel Xeon).", "r²SCAN+rVV10 single point of a slab in our DFT code (237 atoms): 817 s on 60 vCPUs (Intel Xeon).", "r²SCAN+rVV10 single point of a slab in our DFT code (105 atoms): 139 s on 16 vCPUs (AMD EPYC).", "r²SCAN+rVV10 relaxation of a slab in our DFT code (132 atoms): 691 s on 16 vCPUs (Intel Xeon).", "r²SCAN+rVV10 single point of a slab in our DFT code (132 atoms): 509 s on 16 vCPUs (AMD EPYC)."]}